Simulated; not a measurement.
{"formula": "Pt7AlSn2", "space_group": "I4/mmm", "property": "orbital make-up of the electronic states", "method": {"name": "r²SCAN, with Löwdin's projections of the states", "program": "our DFT code", "known_error": "In our tests on 61 crystals, our DFT code and VASP agreed within 0.05 eV on a centre and 1 point on a share nine times in ten, but another choice of orbitals often changes a share by 10 to 60% of itself, and typically moves a centre by 0.1 eV, or by 0.3 for an early metal's d and 0.7 for a metal's p."}, "notes": ["Our DFT code projects the states on free atoms' orbitals, made orthogonal by Löwdin's method, and our own script averages over energy, so counts and shares are approximate.", "A shell's centre is the mean energy of the middle 80% of its filled states, over all its element's atoms, and its marks are the means around their 10% and 90% points. Its count includes its share of the bonds, so a formally empty shell has one too.", "Energies are from the Fermi level, and states are counted down to −12 eV, or −17 for Al 3p, Sn 5s and Sn 5p. A shell may have gaps between its marks, so its centre is a mean and needn't be a level. Weight in a distant band can pull a mark far out, and the centre too.", "Densities of states are of both spins, and are converged to about 5%, except beside narrow peaks and in dips. Those at the Fermi level are averaged over about 0.1 eV, so beside a steep edge they take in its tail.", "The rest of the states lies in shells that aren't named, such as most elements' outer s, or in no orbital, as between the atoms. Most metals' empty p shells aren't projected on, so their neighbours' counts and shares take in part of that weight.", "These states are calculated without spin–orbit coupling, which would split Pt 5d and Sn 5p."], "values": {"filled_shells": {"Pt 5d": {"electrons_per_atom": 9.0, "centre_eV": -3.29, "lower_mark_eV": -5.7, "upper_mark_eV": -1.2}, "Al 3p": {"electrons_per_atom": 2.1, "centre_eV": -4.96, "lower_mark_eV": -7.7, "upper_mark_eV": -1.4}, "Sn 5s": {"electrons_per_atom": 1.4, "centre_eV": -8.14, "lower_mark_eV": -10.0, "upper_mark_eV": -2.2}, "Sn 5p": {"electrons_per_atom": 2.6, "centre_eV": -4.06, "lower_mark_eV": -6.7, "upper_mark_eV": -0.8}}, "states_at_the_fermi_level_per_eV_per_atom": 0.48, "mean_states_per_eV_per_atom_in_ranges_from_the_fermi_level": {"−1.5 to 0 eV": 0.72, "−0.3 to 0 eV": 0.54, "0 to 0.3 eV": 0.43, "0 to 1.5 eV": 0.27}, "shares_at_the_fermi_level_percent": {"Pt 5d": 67, "Sn 5p": 14, "Al 3p": 4, "Sn 5s": 3, "the rest": 12}, "states_at_the_fermi_level_per_eV_per_atom_of_its_element": {"Pt 5d": 0.46, "Al 3p": 0.21, "Sn 5s": 0.065, "Sn 5p": 0.34}}, "structure": {"cell": {"a": 3.939, "c": 22.568}, "sites": [["Pt", "2a", 0, 0, 0], ["Pt", "4d", 0, 0.5, 0.25], ["Pt", "8g", 0, 0.5, 0.0842], ["Al", "2b", 0, 0, 0.5], ["Sn", "4e", 0, 0, 0.1678]], "relaxed_in": "r²SCAN", "starting_structure": "a guess, made by putting other elements into a known structure and scaling its cell"}, "ground_state": {"method": "r²SCAN", "program": "our DFT code", "energy_above_hull_meV_per_atom": 66, "magnetic_order": "none"}, "notes_on_the_results": {"notes": ["Within 1.5 eV of the Fermi level the density of states, per eV and atom and averaged over about 0.1 eV, is highest (1.42) at the lower end of that range. Within 1.5 eV of the Fermi level it is lowest (0.15) at +0.90 eV."]}, "run_times": {"this_property": ["Our DFT code, r²SCAN single point with density of states (10 atoms, 9×9×9 k-mesh, 17×17×17 k-mesh for the density of states): 34 s on 16 vCPUs (AMD EPYC)."]}}